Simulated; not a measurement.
{"series": "Selective deposition: HfI₄ [hafnium tetraiodide] on a layer of butanal on each surface", "what_changes": "the surface", "about": "These values are gathered from the members' own records, and the series may have further members that aren't given here. A pair of members is compared in the methods that have both. The methods disagree on it if two put it in opposite orders, each by more than any stated margin, and it's otherwise too close to tell if one is within that margin. Signs are counted likewise. A percentage is null where the mean size is within the margin. Agreement between methods doesn't show that they're right.", "quantities": [{"quantity": "the whole precursor's adsorption energy on the full layer, in eV", "methods_and_checks": ["Plane-wave PAW DFT on slabs in the DFT code. Learned potentials proposed the structures, r²SCAN+rVV10 converged them, and any other method is a single point on those. Energies have no zero-point terms. Each member has the fastest of its searched reactions, by transition-state theory at 250 °C and 10 Pa, so the sort can change along the series. A product can fall back until its by-product leaves, or until a further step uses it up, which is assumed to take a second. An H atom that splits off an arriving molecule on a metal is assumed not to return. The layer is one packing in a small periodic cell, on an ideal slab, and a missing molecule repeats in every cell. A real layer has a range of gaps, and boundaries and dirt, and can spread aside to make room. A co-reactant can also change it, as by hydrolysing a silane's remaining ligands. So these numbers don't say whether a real film grows. No barrier in a layer has been checked against a measurement. Forty cases on layers were searched again, from another seed and with twice the effort. In r²SCAN+rVV10, 76 bound states moved by 0.06 eV on average (5% of the binding), and three were lower by 0.2 to 0.9 eV. 126 reactions' tops moved by 0.15 eV (13% of their mean distance from the gas's level): 12 were lower by 0.2 to 1.3 eV, and 14 higher by 0.2 to 1.0. So the fastest rate at 250 °C moved over a hundredfold on 17 of 75 faces. Both searches share their potentials and their rules for sites, and can miss the same path. These are calculated steps on ideal slabs, and no forecast of whether or where a film grows, even where the methods agree. A rule that we built on such steps called 22 of 50 published cases of selective deposition rightly (44%), where always saying “no selectivity” gets 25."], "members": [{"member": "amorphous Si₃N₄ with 4.3 NH₂ and 4.3 NH per nm²", "r²SCAN+rVV10": -1.76, "rev-vdW-DF2": -1.49, "optB88-vdW": -1.73, "HSE06-D3(BJ)": -2.35}, {"member": "bare Ru(0001)", "note": "It binds more strongly beyond a barrier to its entry.", "r²SCAN+rVV10": -0.63, "rev-vdW-DF2": -0.54, "optB88-vdW": -0.75}, {"member": "bare W(110)", "r²SCAN+rVV10": -0.4, "rev-vdW-DF2": -0.34, "optB88-vdW": -0.52}], "agreement": {"margin": 0.1, "all methods": {"on_each_member's_sign": {"agree": 3, "disagree": 0}, "on_each_pair's_order": {"agree": 3, "disagree": 0}}, "rev-vdW-DF2 against r²SCAN+rVV10": {"on_each_member's_sign": {"agree": 3, "disagree": 0}, "on_each_pair's_order": {"agree": 3, "disagree": 0}, "mean_difference": 0.14, "mean_absolute_difference_as_percent_of_the_mean_size": 15.1, "mean_absolute_difference_in_changes_between_members_as_percent_of_their_mean_size": 15.4}, "optB88-vdW against r²SCAN+rVV10": {"on_each_member's_sign": {"agree": 3, "disagree": 0}, "on_each_pair's_order": {"agree": 3, "disagree": 0}, "mean_difference": -0.07, "mean_absolute_difference_as_percent_of_the_mean_size": 9.7, "mean_absolute_difference_in_changes_between_members_as_percent_of_their_mean_size": 11.0}}}, {"quantity": "the energy of the fastest reaction's top on the full layer, from the reactants, in eV", "methods_and_checks": ["Plane-wave PAW DFT on slabs in the DFT code. Learned potentials proposed the structures, r²SCAN+rVV10 converged them, and any other method is a single point on those. Energies have no zero-point terms. Each member has the fastest of its searched reactions, by transition-state theory at 250 °C and 10 Pa, so the sort can change along the series. A product can fall back until its by-product leaves, or until a further step uses it up, which is assumed to take a second. An H atom that splits off an arriving molecule on a metal is assumed not to return. The layer is one packing in a small periodic cell, on an ideal slab, and a missing molecule repeats in every cell. A real layer has a range of gaps, and boundaries and dirt, and can spread aside to make room. A co-reactant can also change it, as by hydrolysing a silane's remaining ligands. So these numbers don't say whether a real film grows. No barrier in a layer has been checked against a measurement. Forty cases on layers were searched again, from another seed and with twice the effort. In r²SCAN+rVV10, 76 bound states moved by 0.06 eV on average (5% of the binding), and three were lower by 0.2 to 0.9 eV. 126 reactions' tops moved by 0.15 eV (13% of their mean distance from the gas's level): 12 were lower by 0.2 to 1.3 eV, and 14 higher by 0.2 to 1.0. So the fastest rate at 250 °C moved over a hundredfold on 17 of 75 faces. Both searches share their potentials and their rules for sites, and can miss the same path. These are calculated steps on ideal slabs, and no forecast of whether or where a film grows, even where the methods agree. A rule that we built on such steps called 22 of 50 published cases of selective deposition rightly (44%), where always saying “no selectivity” gets 25."], "members": [{"member": "amorphous Si₃N₄ with 4.3 NH₂ and 4.3 NH per nm²", "note": "N–H* + HfI₄ → N–HfI₃* + HI. Somewhere on its path other bonds changed too, or an inhibitor was pushed up.", "rev-vdW-DF2": -1.03, "HSE06-D3(BJ)": -1.81}, {"member": "bare Ru(0001)", "note": "[C₄H₇O]* + HfI₄ → I* + [C₄H₇O]HfI₃*, where the inhibitor's group is in square brackets. Its top is a constrained structure, and no saddle.", "r²SCAN+rVV10": -0.35, "rev-vdW-DF2": -0.15, "optB88-vdW": -0.41}, {"member": "bare W(110)", "note": "[C₄H₇O]* + HfI₄ → I* + [C₄H₇O]HfI₃*, where the inhibitor's group is in square brackets. Its top is a constrained structure, and no saddle. Its product has no bond to the surface, and may desorb.", "r²SCAN+rVV10": -0.07, "rev-vdW-DF2": 0.13, "optB88-vdW": -0.25}]}, {"quantity": "the whole precursor's adsorption energy on the layer with one molecule missing, in eV", "methods_and_checks": ["Plane-wave PAW DFT on slabs in the DFT code. Learned potentials proposed the structures, r²SCAN+rVV10 converged them, and any other method is a single point on those. Energies have no zero-point terms. Each member has the fastest of its searched reactions, by transition-state theory at 250 °C and 10 Pa, so the sort can change along the series. A product can fall back until its by-product leaves, or until a further step uses it up, which is assumed to take a second. An H atom that splits off an arriving molecule on a metal is assumed not to return. The layer is one packing in a small periodic cell, on an ideal slab, and a missing molecule repeats in every cell. A real layer has a range of gaps, and boundaries and dirt, and can spread aside to make room. A co-reactant can also change it, as by hydrolysing a silane's remaining ligands. So these numbers don't say whether a real film grows. No barrier in a layer has been checked against a measurement. Forty cases on layers were searched again, from another seed and with twice the effort. In r²SCAN+rVV10, 76 bound states moved by 0.06 eV on average (5% of the binding), and three were lower by 0.2 to 0.9 eV. 126 reactions' tops moved by 0.15 eV (13% of their mean distance from the gas's level): 12 were lower by 0.2 to 1.3 eV, and 14 higher by 0.2 to 1.0. So the fastest rate at 250 °C moved over a hundredfold on 17 of 75 faces. Both searches share their potentials and their rules for sites, and can miss the same path. These are calculated steps on ideal slabs, and no forecast of whether or where a film grows, even where the methods agree. A rule that we built on such steps called 22 of 50 published cases of selective deposition rightly (44%), where always saying “no selectivity” gets 25."], "members": [{"member": "bare Ru(0001)", "r²SCAN+rVV10": -2.57, "rev-vdW-DF2": -2.17, "optB88-vdW": -2.3}, {"member": "bare W(110)", "r²SCAN+rVV10": -1.94, "rev-vdW-DF2": -1.59, "optB88-vdW": -1.78}], "agreement": {"margin": 0.1, "all methods": {"on_each_member's_sign": {"agree": 2, "disagree": 0}, "on_each_pair's_order": {"agree": 1, "disagree": 0}}, "rev-vdW-DF2 against r²SCAN+rVV10": {"on_each_member's_sign": {"agree": 2, "disagree": 0}, "on_each_pair's_order": {"agree": 1, "disagree": 0}, "mean_difference": 0.375, "mean_absolute_difference_as_percent_of_the_mean_size": 16.6, "mean_absolute_difference_in_changes_between_members_as_percent_of_their_mean_size": 7.9}, "optB88-vdW against r²SCAN+rVV10": {"on_each_member's_sign": {"agree": 2, "disagree": 0}, "on_each_pair's_order": {"agree": 1, "disagree": 0}, "mean_difference": 0.215, "mean_absolute_difference_as_percent_of_the_mean_size": 9.5, "mean_absolute_difference_in_changes_between_members_as_percent_of_their_mean_size": 17.5}}}]}